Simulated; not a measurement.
{"formula": "HfS2", "space_group": "P-3m1", "property": "effective masses", "method": {"name": "r²SCAN+rVV10 without spin–orbit coupling or phonons, as the bare bands' conductivity masses, averaged over each edge's carriers at 300 K", "program": "The DFT code and BoltzTraP2 26.3.1", "known_error": "In our tests against HSE06 with spin–orbit coupling, r²SCAN's mean masses were 8% off for the electrons of 12 semiconductors and 13% off for the holes of nine, which were mostly too light."}, "notes": ["A carrier's mass is the harmonic mean over directions.", "The distance to the next band is the least at one k-point, among the states within 0.1 eV of the edge.", "Coordinates of k are in the reciprocal axes of the conventional cell.", "The remaining notes are on the crystal's structure and ground state.", "A crystal with this formula and space group has been made, but this one began from another, predicted structure, and needn't have the same arrangement of atoms.", "The gap in r²SCAN+rVV10 is typically 20 to 30% too narrow, by our tests."], "caution": "The crystal's structure or ground state is in some doubt; see the notes after the results.", "values": {"electron_mass_mₑ": 0.65, "electron_masses_by_direction_mₑ": {"in the ab plane": 0.48, "along c": 2.5}, "electron_density_of_states_mass_mₑ": 2.2, "effective_density_of_conduction_states_at_300_K_per_cm3": 8e+19, "conduction_bottom_at": "L", "distance_to_the_next_conduction_band_eV": 2.72, "hole_mass_mₑ": 0.79, "hole_masses_by_direction_mₑ": {"in the ab plane": 2.6, "along c": 0.33}, "hole_density_of_states_mass_mₑ": 2.9, "effective_density_of_valence_states_at_300_K_per_cm3": 1.3e+20, "valence_top_at": "near k = (0.07, 0.02, 0)", "distance_to_the_next_valence_band_eV": 0.09}, "structure": {"cell": {"a": 3.63, "c": 5.88}, "sites": [["Hf", "1a", 0, 0, 0], ["S", "2d", "1/3", "2/3", 0.2446]], "relaxed_in": "r²SCAN+rVV10", "starting_structure": "a guess, made by putting other elements into another crystal's structure, and relaxing or resizing it with learned potentials"}, "ground_state": {"method": "r²SCAN+rVV10", "program": "dft", "energy_above_hull_meV_per_atom": 0, "magnetic_order": "none"}, "notes_on_the_results": {"notes": ["The remaining notes are on the crystal's structure and ground state.", "The crystal's relaxation began in space group P-3m1 with 9 atoms in the primitive cell, and ended within 0.03 Å of a smaller cell in that group.", "Only estimates put some other structures of this formula higher, so one may still be lower. They rest on stored DFT results in the DFT code's r²SCAN, shifted by a fit to the scale of the DFT code's r²SCAN+rVV10. Only the shift depends on structures that a learned potential relaxed."]}, "run_times": {"this_property": ["r²SCAN+rVV10 single point with band energies, 6 runs (3 atoms, 196 k-points): from 4 s (bands at 101 k-points) to 8 s (bands at 320 k-points) on 4 vCPUs (AMD EPYC), summing to 35 s.", "BoltzTraP2, band interpolation and Boltzmann transport (3 atoms, 4 bands, 606 irreducible k-points): 8 s on 4 vCPUs (AMD EPYC).", "Together these used 2.9 vCPU-minutes."]}}